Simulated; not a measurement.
{"property": "segregation of a dopant, solute or vacancy to a planar fault", "host": "Ge", "host_structure": "hexagonal-diamond", "fault": "I3 (T2) stacking fault on (0 0 0 1)", "guest": "interstitial H, at a charge of +1", "series": ["Interstitials at the I3 (T2) stacking fault on (0 0 0 1) in hexagonal-diamond Ge"], "definition": "A segregation energy is that of the cell with the guest at a site, less that with it at the reference, 13.2 Å from the fault's middle. A negative one means that the fault binds the guest. The cell has a uniform background of opposite charge, and no free carriers. The record is for this charge alone, which needn't be the stable one.", "method": "r²SCAN, with plane waves and PAW, in a fixed periodic cell of 192 sites, in which the faults lie 26 Å apart and the guest 13.8 Å from its images. The learned potential PET-MAD, which knows no charge, relaxed 16 starts, in the empty spheres and bonds near the fault and far from it. r²SCAN relaxed every atom from 12 starts, among them the potential's lowest forms, shaken and without symmetry. The plane waves faded out smoothly about a cutoff of 510 eV, with Gaussian smearing of 0.01 eV, and energies are taken to zero width. The k-mesh was 2×2×1, shifted off Γ. The DFT code's search for lower electronic states ran on each final structure, and included magnetic ones. HSE06 and PBEsol repeated the main sites as single points on r²SCAN's structures, at 480 and 480 eV. The structures were scaled by 1.000 for PBEsol, which brings the pure host to that functional's own volume. There is no spin–orbit coupling, and no vibration or temperature. Neighbours are listed out to 2.99 Å, or to 1.22 times the nearest one's distance if that is more.", "known_errors": "No segregation energy has been checked against a measurement. Wider or longer cells moved ten guests' energies by 0.003 eV (3%) on average, and at most by 0.019. A search with about three times the starts, and harder shakes, changed one of 32 cases drawn at random by over 0.01 eV: an interstitial H, by 0.08. None of those guests had a lone pair.", "segregation_energy_on_the_lowest_site_found_in_or_beside_the_fault_eV": {"r2SCAN": -0.035, "HSE06": -0.029, "PBEsol": -0.034}, "agreement": "The methods agree on the sign. They span 0.006, or 18% of their mean size.", "sites": [{"height_ang": 0.0, "segregation_energy_eV": {"r2SCAN": -0.035, "HSE06": -0.029, "PBEsol": -0.034}, "r2SCAN": {"neighbours_ang": "2 Ge at 1.663", "bader_charge_e": -0.39, "gap_on_a_mesh_that_misses_the_band_edges_eV": 0.55}}, {"height_ang": 0.31, "segregation_energy_eV": {"r2SCAN": 0.426}, "r2SCAN": {"neighbours_ang": "1 Ge at 1.647, 2 Ge at 2.671, 1 Ge at 2.690, 2 Ge at 2.861, 2 Ge at 2.877", "bader_charge_e": -0.39, "gap_on_a_mesh_that_misses_the_band_edges_eV": 0.0}}, {"height_ang": -1.64, "segregation_energy_eV": {"r2SCAN": 0.045}, "r2SCAN": {"neighbours_ang": "1 Ge at 1.647, 1 Ge at 1.659", "bader_charge_e": -0.4, "gap_on_a_mesh_that_misses_the_band_edges_eV": 0.45}}, {"height_ang": -3.29, "segregation_energy_eV": {"r2SCAN": 0.078}, "r2SCAN": {"neighbours_ang": "2 Ge at 1.653", "bader_charge_e": -0.4, "gap_on_a_mesh_that_misses_the_band_edges_eV": 0.55}}, {"height_ang": -4.93, "segregation_energy_eV": {"r2SCAN": 0.046}, "r2SCAN": {"neighbours_ang": "1 Ge at 1.647, 1 Ge at 1.658", "bader_charge_e": -0.4, "gap_on_a_mesh_that_misses_the_band_edges_eV": 0.48}}, {"height_ang": -10.19, "segregation_energy_eV": {"r2SCAN": 0.437}, "r2SCAN": {"neighbours_ang": "1 Ge at 1.644, 2 Ge at 2.673, 1 Ge at 2.688, 2 Ge at 2.854, 2 Ge at 2.883", "bader_charge_e": -0.39, "gap_on_a_mesh_that_misses_the_band_edges_eV": 0.0}}, {"height_ang": 11.53, "segregation_energy_eV": {"r2SCAN": 0.029}, "r2SCAN": {"neighbours_ang": "2 Ge at 1.654", "bader_charge_e": -0.4, "gap_on_a_mesh_that_misses_the_band_edges_eV": 0.46}}, {"height_ang": -13.18, "role": "the reference", "stands_at_eV": 0.0, "r2SCAN": {"neighbours_ang": "2 Ge at 1.659", "bader_charge_e": -0.4, "gap_on_a_mesh_that_misses_the_band_edges_eV": 0.62}}], "clean_fault_r2SCAN": {"energy_mJ_per_m2": -93.8, "expansion_along_the_normal_ang": -0.053, "volume_for_each_site_ang3": 22.79}, "perfect_crystal_r2SCAN": {"space_group": "P6_3/mmc (194)", "unstrained_cell_to_which_the_indices_refer": {"a_ang": 3.997, "b_ang": 3.997, "c_ang": 6.604, "alpha": 90.0, "beta": 90.0, "gamma": 120.0}, "bulk_modulus_at_fixed_shape_and_sites_GPa": 72, "unstrained_gap_eV": 0.1}, "structures_r2SCAN": {"about": "The atoms are those nearest the guest, in Å from it, with z along the fault's normal.", "cell_ang": [[11.99, -6.922, 0.0], [0.0, 13.845, 0.0], [0.0, 0.0, 26.365]], "at_a_height_of_0.0_ang": ["H 0.000 0.000 0.000", "Ge 0.003 0.002 -1.663", "Ge 0.004 0.002 1.663", "Ge -2.064 -1.192 2.125", "Ge -2.064 -1.192 -2.125", "Ge 0.004 2.390 -2.124", "Ge 0.004 2.391 2.124", "Ge 2.073 -1.192 -2.124", "Ge 2.073 -1.192 2.124", "Ge -4.005 0.013 -1.238", "Ge -4.005 0.013 1.238", "Ge -1.991 -3.476 -1.238", "Ge -1.991 -3.476 1.238", "Ge 1.998 -3.476 -1.238", "Ge 1.998 -3.476 1.238", "Ge -2.011 3.468 -1.238", "Ge -2.011 3.468 1.238", "Ge 2.018 3.468 -1.238", "Ge 2.018 3.468 1.238", "Ge 4.012 0.013 -1.238", "Ge 4.012 0.013 1.238"], "at_the_reference": ["H 0.000 0.000 0.000", "Ge -0.001 0.001 -1.659", "Ge -0.001 0.001 1.659", "Ge 2.067 1.195 2.124", "Ge 2.067 1.195 -2.125", "Ge -0.002 -2.390 2.123", "Ge -0.002 -2.389 -2.123", "Ge -2.072 1.196 2.124", "Ge -2.072 1.196 -2.124", "Ge 4.008 -0.011 -1.236", "Ge 4.008 -0.011 1.235", "Ge 2.015 -3.465 -1.236", "Ge 2.015 -3.465 1.235", "Ge -2.017 -3.465 -1.236", "Ge -2.017 -3.465 1.235", "Ge 1.993 3.479 -1.236", "Ge 1.993 3.479 1.235", "Ge -4.011 -0.011 1.235", "Ge -4.011 -0.011 -1.236", "Ge -1.995 3.480 -1.236", "Ge -1.995 3.480 1.235"]}, "run_times": ["r²SCAN relaxation of the perfect crystal, in the DFT code (4 atoms): 14 s on 8 vCPUs (AMD EPYC).", "r²SCAN relaxation of a fault, with single points of it and of the perfect crystal, in the DFT code (16 atoms): 58 s on 16 vCPUs (AMD EPYC).", "a search of a guest's sites and forms on the learned potential PET-MAD (192 atoms): 72 s on 16 vCPUs (Intel Xeon).", "r²SCAN runs of the wide cell without a guest, in the DFT code, 2 runs (192 atoms): 103 to 289 s each on 16 vCPUs (Intel Xeon).", "r²SCAN relaxation and single point of a guest at one site, in the DFT code, 12 runs (193 atoms): 615 to 2,561 s each on 16 vCPUs (AMD EPYC, Intel Xeon).", "HSE06 single points on r²SCAN's structures, in the DFT code (193 atoms): 1,347 s on 32 vCPUs (AMD EPYC).", "PBEsol search for the perfect crystal's volume, in the DFT code (4 atoms): 8 s on 8 vCPUs (Intel Xeon).", "PBEsol single points on r²SCAN's structures, in the DFT code, 2 runs (193 atoms): 353 to 1,191 s each on 16 vCPUs (AMD EPYC, Intel Xeon)."]}